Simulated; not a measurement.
{"formula": "FrIF4", "space_group": "I4/mcm", "property": "orbital make-up of the electronic states", "method": {"name": "r²SCAN, with Löwdin's projections of the states", "program": "our DFT code", "known_error": "In our tests on 61 crystals, our DFT code and VASP agreed within 0.05 eV on a centre and 1 point on a share nine times in ten, but another choice of orbitals often changes a share by 10 to 60% of itself, and typically moves a centre by 0.1 eV, or by 0.3 for an early metal's d and 0.7 for a metal's p."}, "notes": ["Our DFT code projects the states on free atoms' orbitals, made orthogonal by Löwdin's method, and our own script averages over energy, so counts and shares are approximate.", "A shell's centre is the mean energy of the middle 80% of its filled states, over all its element's atoms, and its marks are the means around their 10% and 90% points. Its count includes its share of the bonds, so a formally empty shell has one too.", "What a shell has below the lowest energy that is counted, as in the 2s bands of N, O and F, is left out, so its count can be short.", "Energies are from the valence-band top, and states are counted down to −12 eV. A shell may have gaps between its marks, so its centre is a mean and needn't be a level. Weight in a distant band can pull a mark far out, and the centre too.", "The shares of the highest filled and the lowest empty state are means over any states that are degenerate with them. Those within 0.3 eV can differ, since a flatter band nearby can outweigh that state.", "The rest of the states lies in shells that aren't named, such as most elements' outer s, or in no orbital, as between the atoms. Most metals' empty p shells aren't projected on, so their neighbours' counts and shares take in part of that weight.", "These states are calculated without spin–orbit coupling, which would split I 5p.", "The remaining notes are on the crystal's structure and ground state.", "Nearly all the compounds of Fr from which the hull is built are copies of like elements' compounds, so a missing competing phase is likelier than usual.", "The gap of a halide in r²SCAN is typically 25 to 35% too narrow, by our tests."], "structure": {"cell": {"a": 6.953, "c": 12.525}, "sites": [["Fr", "4a", 0, 0, 0.25], ["I", "4d", 0, 0.5, 0], ["F", "16l", 0.1461, 0.6461, 0.1154]], "relaxed_in": "r²SCAN", "starting_structure": "a guess, made by putting other elements into another crystal's structure, with its cell estimated from like compounds, by learned potentials and a fit to DFT's volumes"}, "values": {"filled_shells": {"I 5p": {"electrons_per_atom": 3.0, "centre_eV": -3.08, "lower_mark_eV": -6.4, "upper_mark_eV": 0.0}, "F 2p": {"electrons_per_atom": 5.5, "centre_eV": -3.55, "lower_mark_eV": -5.9, "upper_mark_eV": -2.2}}, "shares_within_0.3_eV_of_the_valence_band_top_percent": {"I 5p": 66, "F 2p": 33, "the rest": 1}, "shares_within_0.3_eV_of_the_conduction_band_bottom_percent": {"I 5p": 53, "F 2p": 23, "the rest": 24}, "shares_of_the_highest_filled_state_percent": {"I 5p": 65, "F 2p": 33, "the rest": 2}, "shares_of_the_lowest_empty_state_percent": {"I 5p": 49, "F 2p": 21, "the rest": 30}}, "ground_state": {"method": "r²SCAN", "program": "our DFT code", "energy_above_hull_meV_per_atom": 0, "magnetic_order": "none"}, "run_times": {"this_property": ["Our DFT code, r²SCAN single point with density of states (12 atoms, 4×4×4 k-mesh, 9×9×9 k-mesh for the density of states): 10 s on 16 vCPUs (AMD EPYC)."]}}